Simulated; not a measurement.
{"formula": "Hf2GeSi", "space_group": "P2_1/m", "property": "plasma frequency and Fermi velocity", "method": {"name": "r²SCAN", "program": "The DFT code and BoltzTraP2 26.3.1", "known_error": "In our tests on 28 metals, its plasma frequencies missed the measured ones by 13% in the median and were mostly too high, most of all in the magnets Fe and FeSn, at 1.7 and 2.6 times the measured."}, "notes": ["BoltzTraP2 interpolated the bands from 8092 irreducible k-points. The sums over the Fermi surface are at 300 K, without spin–orbit coupling. The plasma frequency is Drude's, unscreened. All electrons are taken to have one mean free path λ, which isn't calculated. Correlations that make electrons heavier are left out."], "caution": "The crystal's structure or ground state is in some doubt; see the notes after the results.", "values": {"plasma_frequency_eV": 2.69, "rms_fermi_velocity_1e5_m_per_s": 5.27, "resistivity_times_mean_free_path_1e-16_ohm_m2": 37.2, "lowest_plasma_frequency_eV": 2.52, "highest_plasma_frequency_eV": 2.8, "resistivity_times_mean_free_path_along_best_axis_1e-16_ohm_m2": 34.1, "resistivity_times_mean_free_path_along_worst_axis_1e-16_ohm_m2": 42.6}, "structure": {"cell": {"a": 5.272, "b": 3.829, "c": 6.947, "beta": 90.26}, "sites": [["Hf", "2e", 0.1253, 0.25, 0.1675], ["Hf", "2e", 0.3658, 0.25, 0.686], ["Ge", "2e", 0.8421, 0.25, 0.5494], ["Si", "2e", 0.6368, 0.25, 0.042]], "relaxed_in": "r²SCAN", "starting_structure": "a guess, made by putting other elements into another crystal's structure, and relaxing or resizing it with learned potentials"}, "ground_state": {"method": "r²SCAN", "program": "dft", "energy_above_hull_meV_per_atom": 0, "magnetic_order": "none"}, "notes_on_the_results": {"notes": ["The plasma frequency is 2.80 eV along b, 2.73 at 5° from [10−1] and 2.52 at 21° from [101], with a root mean square of 2.69. On their own k-mesh, these sums have 0.17 states per eV and atom at the Fermi level.", "The resistivity times λ is 34.1 × 10⁻¹⁶ Ω m² along b, 36.1 at 9° from [10−1] and 42.6 at 25° from [101], with a harmonic mean of 37.2.", "The remaining notes are on the crystal's structure and ground state.", "Learned potentials relaxed some other structures of this formula and put them higher, and DFT didn't calculate them, so one may still be lower."]}, "run_times": {"this_property": ["r²SCAN single point with band energies, 13 runs (8 atoms, 320 k-points): from 10 s (bands at 155 k-points) to 39 s (bands at 2,023 k-points) on 16 vCPUs (AMD EPYC), summing to 4.9 min.", "BoltzTraP2, band interpolation and Boltzmann transport, 4 runs (8 atoms): from 4 s (4 bands, 399 irreducible k-points) to 52 s (6 bands, 2,938 irreducible k-points) on 4 vCPUs (AMD EPYC), summing to 72 s.", "BoltzTraP2, band interpolation and Boltzmann transport (8 atoms, 6 bands, 8,092 irreducible k-points): 3.1 min on 32 vCPUs (AMD EPYC).", "Together these used 3.0 vCPU-hours."]}}